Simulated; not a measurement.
{"series": "Adsorption of the radicals CH3, NH2, OH and F on α-cristobalite SiO₂(101) with 4.9 Cl per nm²", "what_changes": "the element", "about": "These values are gathered from the members' own records, and the series may have further members that aren't given here. A pair of members is compared in the methods that have both. The methods disagree on it if two put it in opposite orders, each by more than any stated margin, and it's otherwise too close to tell if one is within that margin. Signs are counted likewise. A percentage is null where the mean size is within the margin. Agreement between methods doesn't show that they're right.", "quantities": [{"quantity": "adsorption energy, in eV", "methods_and_checks": ["Plane-wave PAW DFT, with one adsorbate in a periodic slab's cell. A learned potential proposed the poses, r²SCAN+rVV10 relaxed the best, and the other functionals took its lowest structure, which they relaxed again on metals and left as it was elsewhere, so another form may be lower in them. Each value is for the lowest structure found in which the adsorbate stays whole, counted from the clean slab and the free adsorbate, and is negative for binding. A member that reacted in every start, or in effect in its lowest structure, is missing. Reactions weren't searched for and no barrier was calculated, so a member with no remark on a lower product may be only metastable too. Members can also differ in their cell, as each one's coverage shows, and unlike surfaces in their slab's thickness and in how fully they're ended."], "members": [{"member": "NH2", "note": "0.6 per nm²; N bonded to the surface's Si at 1.93 Å; the search also met a lower product of a reaction, at -0.77 eV in r²SCAN+rVV10; its class is unchecked against measurements", "r²SCAN+rVV10": -0.35, "rev-vdW-DF2": -0.44, "RPBE-D3": -0.24, "HSE06-D3": -0.26, "ωB97M-V": -0.19}, {"member": "OH", "note": "0.6 per nm²; O bonded to the surface's Si at 1.80 Å; the search also met a lower product of a reaction, at -1.31 eV in r²SCAN+rVV10; its class is unchecked against measurements", "r²SCAN+rVV10": -0.44, "rev-vdW-DF2": -0.66, "RPBE-D3": -0.34, "HSE06-D3": -0.21, "ωB97M-V": -0.14}, {"member": "F", "note": "0.6 per nm²; F partly bonded to the surface's Cl at 2.19 Å; the search also met a lower product of a reaction, at -2.34 eV in r²SCAN+rVV10; its class is unchecked against measurements", "r²SCAN+rVV10": -0.66, "rev-vdW-DF2": -0.92, "RPBE-D3": -0.63, "HSE06-D3": -0.38, "ωB97M-V": -0.35}], "agreement": {"margin": 0.05, "all methods": {"on_each_member's_sign": {"agree": 3, "disagree": 0}, "on_each_pair's_order": {"agree": 2, "disagree": 0, "too_close_to_tell": 1}}, "rev-vdW-DF2 against r²SCAN+rVV10": {"on_each_member's_sign": {"agree": 3, "disagree": 0}, "on_each_pair's_order": {"agree": 3, "disagree": 0}, "mean_difference": -0.19, "mean_absolute_difference_as_percent_of_the_mean_size": 39.3, "mean_absolute_difference_in_changes_between_members_as_percent_of_their_mean_size": 54.8}, "RPBE-D3 against r²SCAN+rVV10": {"on_each_member's_sign": {"agree": 3, "disagree": 0}, "on_each_pair's_order": {"agree": 3, "disagree": 0}, "mean_difference": 0.08, "mean_absolute_difference_as_percent_of_the_mean_size": 16.6, "mean_absolute_difference_in_changes_between_members_as_percent_of_their_mean_size": 25.8}, "HSE06-D3 against r²SCAN+rVV10": {"on_each_member's_sign": {"agree": 3, "disagree": 0}, "on_each_pair's_order": {"agree": 2, "disagree": 0, "too_close_to_tell": 1}, "mean_difference": 0.2, "mean_absolute_difference_as_percent_of_the_mean_size": 41.4, "mean_absolute_difference_in_changes_between_members_as_percent_of_their_mean_size": 61.3}, "ωB97M-V against r²SCAN+rVV10": {"on_each_member's_sign": {"agree": 3, "disagree": 0}, "on_each_pair's_order": {"agree": 2, "disagree": 0, "too_close_to_tell": 1}, "mean_difference": 0.257, "mean_absolute_difference_as_percent_of_the_mean_size": 53.1, "mean_absolute_difference_in_changes_between_members_as_percent_of_their_mean_size": 48.4}}}]}